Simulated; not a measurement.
{"title": "Diffusion of Ta through ordered TiAlN₂, as an interstitial", "series": ["Guests in ordered TiAlN₂, between the sites", "Ta in conducting nitrides, between the sites"], "method": "Plane-wave PAW DFT in our DFT code, in a neutral periodic cell of the ideal crystal, of fixed size, at 0 K, with no zero-point energy or spin–orbit coupling. The learned potentials PET-MAD-S 1.6 and PET-OMat-S 1.0 proposed starting structures, and give none of the values. r²SCAN relaxed them with quicker settings: a 2×2×2 k-mesh, a smearing of 0.2 eV, coarser grids, larger cores for a host's late metals, and plane waves that fade out around 390 eV. r²SCAN's energies are single points at those structures, on a 6×6×6 mesh (interpolated from a coarser one) with that cutoff at 510 eV and a search for lower electronic and magnetic states, and are extrapolated from a smearing of 0.1 eV to none. PBEsol, RPBE and optB86b-vdW gave single points on the coarse mesh, with spin only where r²SCAN has moments and with those structures stretched to each one's own lattice, and take r²SCAN's correction for the mesh. Tantalum has 13 valence electrons.", "search": "As the barrier was high, each potential led a search of its own. In the one that is kept, the potential found 64 forms and tried 196 paths between them. Over both, r²SCAN made 95 relaxations, screened the saddles that could matter by single points, and made 53 climbing-image elastic bands, from bent starts. No saddle's vibrations were calculated. The search lets the guest push out a host atom that stays near, but adds no other defect to the ideal crystal. This is diffusion through the perfect lattice, while in a real film grain boundaries are often much faster.", "definitions": "The migration barrier is the highest saddle of the lowest path found on which the guest can travel without end, over the defect's lowest form. The highest saddle over the guest's own element is the solution energy plus the barrier. The guest comes from body-centred cubic Ta. A relaxation volume is by how much the defect would swell the crystal at a fixed shape (which the bulk modulus also assumes), and directions are on the conventional cell's three axes.", "known_errors": "Interstitials' barriers in compounds haven't been checked against measurements. In tests, a final mesh 1.6 times as dense moved 9 barriers by 0.01 eV on average (0.4% of their size, and 0.03 eV at most), and 21 vacancies' formation energies by 0.03 eV on average (1.4% of their size, and 0.13 eV at most). Cells of twice the size moved 14 barriers by 0.09 eV on average (3.0% of their size, and 0.39 eV at most), and 12 vacancies' formation energies by 0.07 eV on average (2.3% of their size, and 0.29 eV at most). VASP in our DFT code's place moved 7 barriers by 0.01 eV on average (0.3% of their size, and 0.02 eV at most), and 4 vacancies' formation energies by 0.01 eV on average (0.3% of their size, and 0.02 eV at most). The search can miss a lower path or form. Of 53 routes that a test searched again, twice as hard and with other potentials, 4 ended with a saddle or a resting form over 0.1 eV lower, and 2 with one that much higher, by up to 23% of the barrier. ", "doubts": ["Some of these results are doubtful; see the notes after them."], "host": {"name": "ordered TiAlN₂", "structure": "rock salt with its two metals in the γ-LiFeO₂ order, as a model of the random alloy", "space_group": "I4_1/amd (141)", "r²SCAN lattice constants, Å": [4.155, 4.155, 8.316], "r²SCAN bulk modulus, GPa": 278, "supercell": "128 sites, at least 11.75 Å from their images", "formation energy, eV per atom": {"r²SCAN": -1.56, "PBEsol": -1.51, "RPBE": -1.14, "optB86b-vdW": -1.54}, "r²SCAN mean Bader charges, e": {"Ti": 1.85, "Al": 2.54, "N": -2.19}}, "values": {"migration barrier, eV": {"r²SCAN": 3.64, "PBEsol": 3.68, "RPBE": 3.38, "optB86b-vdW": 3.6}, "solution energy, eV": {"r²SCAN": 9.04, "PBEsol": 8.35, "RPBE": 8.14, "optB86b-vdW": 8.32}, "highest saddle over the guest's own element, eV": {"r²SCAN": 12.68, "PBEsol": 12.03, "RPBE": 11.52, "optB86b-vdW": 11.92}, "directions": "That barrier is for travel in all three dimensions.", "agreement": "r²SCAN, PBEsol, RPBE and optB86b-vdW put the migration barrier from 3.38 to 3.68 eV, a spread of 8% of r²SCAN's value."}, "rates": {"about": "Each is log₁₀ of a rate in s⁻¹, as ν exp(−E/kT) with that functional's energy. ν is 6.9 THz, the frequency in a sine-shaped well of the limiting hop's r²SCAN height, length and mass. That leaves out the entropy and the number of equivalent hops, which can add two or more decades, and an error of 0.1 eV is 0.75 decades at 400 °C.", "one interstitial's passages over the highest saddle": {"100 °C": {"r²SCAN": -36.4, "PBEsol": -36.8, "RPBE": -32.8, "optB86b-vdW": -35.8}, "400 °C": {"r²SCAN": -14.4, "PBEsol": -14.7, "RPBE": -12.5, "optB86b-vdW": -14.1}, "800 °C": {"r²SCAN": -4.3, "PBEsol": -4.4, "RPBE": -3.0, "optB86b-vdW": -4.1}}}, "the lowest form, in r²SCAN": {"form": "The guest is on a site of Al, 0.02 Å from its centre. An atom of Al (4.6 Å from the guest) lies off the sites, 1.78 Å from an atom of N.", "guest's nearest atoms' distances, Å": {"N": [2.1, 2.12, 2.17, 2.19, 2.19, 2.21], "Ti": [2.61]}, "guest's Bader charge, e": 1.85, "guest's Bader volume, Å³": 10.7, "guest's moment, μB": 0.0, "relaxation volume, Å³": 25.2, "atoms around the guest (x y z from it, Å)": "N -0.01 -0.03 2.10; N 0.06 0.01 -2.12; N 2.17 -0.02 0.11; N 0.01 2.18 -0.13; N -0.01 -2.19 -0.14; N -2.20 -0.02 0.18; Ti -1.86 0.21 -1.82; Ti 2.04 2.04 -0.01; Al 2.03 -0.02 2.05; Ti 0.00 2.04 2.04; Ti -2.05 2.04 -0.01; Ti 2.06 -0.01 -2.05; Ti -0.02 -2.08 2.03; Ti 2.05 -2.08 -0.01; Ti -2.06 -2.08 0.00; Al -2.14 -0.01 2.11; Al 0.04 -2.14 -2.12; Al 0.02 2.14 -2.12"}, "the highest saddle, in r²SCAN": {"on a hop in which": "an atom of Al moves 1.32 Å and the guest moves 1.05 Å", "guest's nearest atoms' distances, Å": {"N": [1.92, 1.93, 2.25, 2.31], "Al": [2.22, 2.34]}, "guest's Bader charge, e": 0.95, "guest's Bader volume, Å³": 12.5, "guest's moment, μB": -0.01, "relaxation volume, Å³": 29.9, "atoms around the guest (x y z from it, Å)": "N -0.08 -1.71 0.88; N -0.08 1.12 -1.57; Al -0.32 1.62 1.49; N 1.91 0.81 0.87; N -1.96 0.84 0.88; Al -0.08 -1.69 -1.62; Ti 2.03 -1.36 0.89; N 1.89 -1.23 -1.36; Ti 2.03 0.92 -1.40; Ti -2.16 -1.36 0.86; Ti -2.16 0.90 -1.38; N -2.04 -1.24 -1.37; N -0.06 0.84 3.04; Ti -0.07 -1.31 2.91; N -0.09 3.16 0.65; Al -0.08 3.03 -1.34"}, "path": {"about": "Energies here are r²SCAN's with the quicker settings, over form A, which is the lowest with the final ones. These hops can be repeated without end, and each round advances the guest by 2.08 Å along [0 1 0] on average.", "forms": {"A": {"energy, eV": 0.0, "form": "The guest is on a site of Al, 0.02 Å from its centre. An atom of Al (4.6 Å from the guest) lies off the sites, 1.78 Å from an atom of N."}, "B": {"energy, eV": 0.55, "form": "The guest is on a site of Al, 0.19 Å from its centre. Empty or shared site: Al (2.8 Å from the guest). An atom of Al (2.9 Å from the guest) lies off the sites, 1.8 Å from an atom of N. An atom of Al (2.9 Å from the guest) lies off the sites, 1.81 Å from an atom of N."}, "C": {"energy, eV": 0.1, "form": "The guest is on a site of Al, 0.02 Å from its centre. An atom of Al (3.5 Å from the guest) lies off the sites, 1.78 Å from an atom of N."}, "D": {"energy, eV": 1.0, "form": "The guest is on a site of Al, 0.01 Å from its centre. Empty or shared site: Al (3.0 Å from the guest). An atom of Al (2.7 Å from the guest) lies off the sites, 1.75 Å from an atom of N. An atom of Al (3.7 Å from the guest) lies off the sites, 1.76 Å from an atom of N."}, "E": {"energy, eV": 0.25, "form": "The guest is on a site of Al, 0.04 Å from its centre. An atom of Al (3.6 Å from the guest) lies off the sites, 1.77 Å from an atom of N."}, "F": {"energy, eV": 1.33, "form": "The guest is on a site of Al, 0.05 Å from its centre. Empty or shared site: Al (3.0 Å from the guest). An atom of Al (3.2 Å from the guest) lies off the sites, 1.72 Å from an atom of N. An atom of Al (3.2 Å from the guest) lies off the sites, 1.75 Å from an atom of N."}, "G": {"energy, eV": 0.3, "form": "The guest is on a site of Al, 0.04 Å from its centre. An atom of Al (4.6 Å from the guest) lies off the sites, 1.78 Å from an atom of N."}, "H": {"energy, eV": 1.23, "form": "The guest is on a site of Al, 0.36 Å from its centre. An atom of Al (2.3 Å from the guest) lies off the sites, 1.77 Å from an atom of N."}, "I": {"energy, eV": 3.58, "form": "The guest lies off the sites, 1.3 Å from the nearest. Empty or shared site: Al (1.3 Å from the guest). An atom of Al (2.2 Å from the guest) lies off the sites, 1.76 Å from an atom of N."}}, "hops": [{"from": "B", "to": "C", "in which": "an atom of Al moves 0.76 Å and an atom of Al moves 0.61 Å", "top, eV": 0.61}, {"from": "C", "to": "D", "in which": "an atom of Al moves 1.08 Å", "top, eV": 1.09}, {"from": "D", "to": "E", "in which": "an atom of Al moves 1.2 Å", "top, eV": 1.2}, {"from": "E", "to": "F", "in which": "an atom of Al moves 1.25 Å", "top, eV": 1.57}, {"from": "F", "to": "E", "in which": "an atom of Al moves 1.25 Å", "top, eV": 1.57}, {"from": "E", "to": "D", "in which": "an atom of Al moves 1.2 Å", "top, eV": 1.2}, {"from": "D", "to": "C", "in which": "an atom of Al moves 1.08 Å", "top, eV": 1.09}, {"from": "C", "to": "G", "in which": "an atom of Al moves 1.64 Å and an atom of Al moves 1.59 Å", "top, eV": 1.2}, {"from": "G", "to": "H", "in which": "an atom of Al moves 1.33 Å and an atom of Al moves 1.32 Å", "top, eV": 1.5}, {"from": "H", "to": "I", "in which": "an atom of Al moves 1.32 Å and the guest moves 1.05 Å", "top, eV": 3.65}, {"from": "I", "to": "H", "in which": "an atom of Al moves 1.47 Å and the guest moves 1.39 Å", "top, eV": 3.65}, {"from": "H", "to": "G", "in which": "an atom of Al moves 1.33 Å and an atom of Al moves 1.32 Å", "top, eV": 1.5}, {"from": "G", "to": "C", "in which": "an atom of Al moves 1.64 Å and an atom of Al moves 1.59 Å", "top, eV": 1.2}, {"from": "C", "to": "B", "in which": "an atom of Al moves 0.76 Å and an atom of Al moves 0.61 Å", "top, eV": 0.61}]}, "notes_on_the_results": {"doubts": ["The search stopped with hops still untried that might give a lower path."]}, "run_times": ["r²SCAN relaxation of the perfect supercell, in our DFT code (128 atoms): 61 s on 16 vCPUs (AMD EPYC).", "r²SCAN single points at the full cutoff, on the fine mesh with a search for lower electronic states, and on the coarse mesh, in our DFT code (128 atoms): 960 s on 16 vCPUs (AMD EPYC).", "single points in PBEsol, RPBE, optB86b-vdW, in our DFT code (128 atoms): 77 s on 8 vCPUs (AMD EPYC).", "relaxations of a reference crystal or molecule in each functional, in our DFT code, 10 runs (1 to 8 atoms): 5 to 107 s each on 8 vCPUs (AMD EPYC, Intel Xeon).", "a search for forms and paths with the learned potential PET-OMat-S 1.0, which only proposes structures, 2 runs (129 atoms): 2,368 to 4,811 s each on 8 vCPUs (Intel Xeon).", "a stretch of the search for the lowest path, which is many r²SCAN relaxations and elastic bands, in our DFT code, 12 runs (129 atoms): 3 to 5,070 s each on 16 vCPUs (AMD EPYC, AMD EPYC 9755, Intel Xeon).", "a search for forms and paths with the learned potential PET-MAD-S 1.6, which only proposes structures (129 atoms): 11,108 s on 8 vCPUs (AMD EPYC).", "a stretch of the search for the lowest path, which is many r²SCAN relaxations and elastic bands, in our DFT code (129 atoms): 2,542 s on one H100.", "r²SCAN single points at the full cutoff, on the fine mesh with a search for lower electronic states, and on the coarse mesh, in our DFT code, 3 runs (129 atoms): 34 to 67 s each on one H100.", "single points in PBEsol, RPBE, optB86b-vdW, in our DFT code (129 atoms): 34 s on one H100."]}